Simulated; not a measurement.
{"formula": "Hf3VMn8", "space_group": "Cm", "property": "orbital make-up of the electronic states", "method": {"name": "r²SCAN, with Löwdin's projections of the states", "program": "our DFT code", "known_error": "In our tests on 61 crystals, our DFT code and VASP agreed within 0.05 eV on a centre and 1 point on a share nine times in ten, but another choice of orbitals often changes a share by 10 to 60% of itself, and typically moves a centre by 0.1 eV, or by 0.3 for an early metal's d and 0.7 for a metal's p."}, "notes": ["Our DFT code projects the states on free atoms' orbitals, made orthogonal by Löwdin's method, and our own script averages over energy, so counts and shares are approximate.", "A shell's centre is the mean energy of the middle 80% of its filled states, over all its element's atoms, and its marks are the means around their 10% and 90% points. Its count includes its share of the bonds, so a formally empty shell has one too.", "Energies are from the Fermi level, and states are counted down to −12 eV, or −17 for Hf 5d and V 3d. A shell may have gaps between its marks, so its centre is a mean and needn't be a level. Weight in a distant band can pull a mark far out, and the centre too.", "Densities of states are of both spins, and are converged to about 5%, except beside narrow peaks and in dips. Those at the Fermi level are averaged over about 0.1 eV, so beside a steep edge they take in its tail.", "The rest of the states lies in shells that aren't named, such as most elements' outer s, or in no orbital, as between the atoms. Most metals' empty p shells aren't projected on, so their neighbours' counts and shares take in part of that weight.", "These states are calculated without spin–orbit coupling, which would split Hf 5d.", "The remaining notes are on the crystal's structure and ground state.", "A non-collinear magnetic order, of which none was calculated, may be lower.", "r²SCAN can give a metal moments that are too large, or that the real one lacks, and can choose the wrong order.", "r²SCAN's large moments on Mn made several metals' volumes over 5% too large in our tests."], "values": {"filled_shells": {"Hf 5d": {"electrons_per_atom": 3.3, "centre_eV": -2.08, "lower_mark_eV": -4.4, "upper_mark_eV": -0.5}, "V 3d": {"electrons_per_atom": 3.8, "centre_eV": -1.59, "lower_mark_eV": -3.5, "upper_mark_eV": -0.6}, "Mn 3d": {"electrons_per_atom": 5.7, "centre_eV": -2.84, "lower_mark_eV": -4.2, "upper_mark_eV": -0.9}}, "states_at_the_fermi_level_per_eV_per_atom": 0.62, "mean_states_per_eV_per_atom_in_ranges_from_the_fermi_level": {"−1.5 to 0 eV": 0.95, "−0.3 to 0 eV": 0.62, "0 to 0.3 eV": 0.82, "0 to 1.5 eV": 1.17}, "shares_at_the_fermi_level_percent": {"Mn 3d": 53, "Hf 5d": 23, "V 3d": 8, "the rest": 17}, "states_at_the_fermi_level_per_eV_per_atom_of_its_element": {"Hf 5d": 0.56, "V 3d": 0.59, "Mn 3d": 0.49}}, "structure": {"cell": {"a": 8.637, "b": 5.151, "c": 8.784, "beta": 108.9}, "sites": [["Hf", "2a", 0, 0, 0], ["Hf", "2a", 0.1472, 0, 0.3738], ["Hf", "2a", 0.5255, 0, 0.5098], ["V", "2a", 0.6236, 0, 0.8784], ["Mn", "2a", 0.0764, 0, 0.6921], ["Mn", "2a", 0.3088, 0, 0.9447], ["Mn", "2a", 0.5769, 0, 0.1883], ["Mn", "2a", 0.8322, 0, 0.4391], ["Mn", "4b", 0.3255, 0.2503, 0.1907], ["Mn", "4b", 0.3287, 0.249, 0.6926]], "relaxed_in": "r²SCAN", "starting_structure": "a guess, made by putting other elements into a structure that a learned potential had relaxed, and scaling its cell"}, "ground_state": {"method": "r²SCAN", "program": "our DFT code", "energy_above_hull_meV_per_atom": 84, "magnetic_order": "ferrimagnetic"}, "notes_on_the_results": {"notes": ["Within 1.5 eV of the Fermi level the density of states, per eV and atom and averaged over about 0.1 eV, is highest (1.53) at +0.65 eV. Within 1.5 eV of the Fermi level it is lowest (0.61) at −0.05 eV.", "The remaining notes are on the crystal's structure and ground state.", "The crystal's relaxation began in space group R3m with 12 atoms in the primitive cell, and didn't keep that symmetry."]}, "run_times": {"this_property": ["Our DFT code, r²SCAN single point with density of states (12 atoms, 320 k-points, 1,800-point k-mesh for the density of states, spin-polarised): 26 min on 16 vCPUs (Intel Xeon)."]}}